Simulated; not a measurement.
{"formula": "ScRh2B3", "space_group": "Cmcm", "property": "plasma frequency and Fermi velocity", "method": {"name": "r²SCAN", "program": "The DFT code and BoltzTraP2 26.3.1", "known_error": "In our tests on 28 metals, its plasma frequencies missed the measured ones by 13% in the median and were mostly too high, most of all in the magnets Fe and FeSn, at 1.7 and 2.6 times the measured."}, "notes": ["BoltzTraP2 interpolated the bands from 1791 irreducible k-points. The sums over the Fermi surface are at 300 K, without spin–orbit coupling. The plasma frequency is Drude's, unscreened. All electrons are taken to have one mean free path λ, which isn't calculated. Correlations that make electrons heavier are left out."], "structure": {"cell": {"a": 3.122, "b": 15.561, "c": 5.277}, "sites": [["Sc", "4c", 0, 0.3686, 0.25], ["Rh", "4a", 0, 0, 0], ["Rh", "4c", 0, 0.1506, 0.25], ["B", "4c", 0, 0.5565, 0.25], ["B", "8f", 0, 0.2441, 0.5824]], "relaxed_in": "r²SCAN", "starting_structure": "a guess, made by putting other elements into another crystal's structure, and relaxing or resizing it with learned potentials"}, "values": {"plasma_frequency_eV": 3.56, "rms_fermi_velocity_1e5_m_per_s": 4.46, "resistivity_times_mean_free_path_1e-16_ohm_m2": 18.3, "lowest_plasma_frequency_eV": 1.74, "highest_plasma_frequency_eV": 5.14, "resistivity_times_mean_free_path_along_best_axis_1e-16_ohm_m2": 9.43, "resistivity_times_mean_free_path_along_worst_axis_1e-16_ohm_m2": 60.9}, "ground_state": {"method": "r²SCAN", "program": "dft", "energy_above_hull_meV_per_atom": 15, "magnetic_order": "none"}, "notes_on_the_results": {"notes": ["The plasma frequency is 5.14 eV along a, 2.91 along c and 1.74 along b, with a root mean square of 3.56. On their own k-mesh, these sums have 0.26 states per eV and atom at the Fermi level.", "The resistivity times λ is 9.43 × 10⁻¹⁶ Ω m² along a, 23.9 along c and 60.9 along b, with a harmonic mean of 18.3."]}, "run_times": {"this_property": ["r²SCAN single point with band energies, 8 runs (12 atoms, 360 k-points): from 7 s (bands at 112 k-points) to 16 s (bands at 896 k-points) on 16 vCPUs (AMD EPYC), summing to 1.7 min.", "BoltzTraP2, band interpolation and Boltzmann transport, 4 runs (12 atoms, 6 bands): from 5 s (112 irreducible k-points) to 26 s (1,791 irreducible k-points) on 4 vCPUs (AMD EPYC), summing to 42 s.", "Together these used 30 vCPU-minutes."]}}